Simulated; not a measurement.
{"formula": "NaLaHgF6", "space_group": "P3", "property": "Bader charges", "method": {"name": "r²SCAN, with Bader's analysis of the density", "program": "our DFT code", "known_error": "In our tests on over 100 crystals, our DFT code's and VASP's mean charges of an element differed by 0.01 e in the median, and by about 0.3 e at most, in perchlorates, where our DFT code's match a calculation with all the electrons."}, "notes": ["A Bader charge is not an oxidation state: in a salt it's usually smaller, and in an alloy it also counts how the atoms share the space.", "Our own script averages the atoms' charges, and gives any maximum of the density on a bond between two like atoms of a non-metal or metalloid to those atoms.", "The values leave out spin–orbit coupling.", "The remaining notes are on the crystal's structure and ground state.", "The gap of a halide in r²SCAN is typically 25 to 35% too narrow, by our tests.", "With spin–orbit coupling a gap in r²SCAN is usually too narrow, so it needn't be nearer the real one than the gap without."], "structure": {"cell": {"a": 6.066, "c": 3.804}, "sites": [["Na", "1a", 0, 0, 0], ["La", "1b", "1/3", "2/3", 0.3098], ["Hg", "1c", "2/3", "1/3", 0.7931], ["F", "3d", 0.0831, 0.3924, 0.8071], ["F", "3d", 0.3747, 0.2923, 0.2965]], "relaxed_in": "r²SCAN", "starting_structure": "a guess, made by putting other elements into another crystal's structure, and relaxing or resizing it with learned potentials"}, "values": {"mean_charges_e": {"Na": 0.91, "La": 2.37, "Hg": 1.38, "F": -0.78}, "mean_basin_volumes_Å3": {"Na": 8.5, "La": 16.7, "Hg": 16.4, "F": 13.3}}, "ground_state": {"method": "r²SCAN", "program": "our DFT code", "energy_above_hull_meV_per_atom": 0, "magnetic_order": "none"}, "run_times": {"this_property": ["Our DFT code, r²SCAN single point with Bader charges (9 atoms, 288 k-points): 18 s on 4 vCPUs (Intel Xeon)."]}}